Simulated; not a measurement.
{"series": "Adsorption of ClF3 on hydroxylated (0001) faces of semiconductors", "what_changes": "the compound", "about": "These values are gathered from the members' own records, and the series may have further members that aren't given here. A pair of members is compared in the methods that have both. The methods disagree on it if two put it in opposite orders, each by more than any stated margin, and it's otherwise too close to tell if one is within that margin. Signs are counted likewise. A percentage is null where the mean size is within the margin. Agreement between methods doesn't show that they're right.", "quantities": [{"quantity": "adsorption energy, in eV", "methods_and_checks": ["Plane-wave PAW DFT, with one adsorbate in a periodic slab's cell. A learned potential proposed the poses, r²SCAN+rVV10 relaxed the best, and the other functionals took its lowest structure, which they relaxed again on metals and left as it was elsewhere, so another form may be lower in them. Each value is for the lowest structure found in which the adsorbate stays whole, counted from the clean slab and the free adsorbate, and is negative for binding. A member that reacted in every start, or in effect in its lowest structure, is missing. Reactions weren't searched for and no barrier was calculated, so a member with no remark on a lower product may be only metastable too. Members can also differ in their cell, as each one's coverage shows, and unlike surfaces in their slab's thickness and in how fully they're ended."], "members": [{"member": "4H-SiC(0001), with one OH on each top Si atom", "note": "1.0 per nm²; hydrogen-bonded; its class is unchecked against measurements", "r²SCAN+rVV10": -0.53, "rev-vdW-DF2": -0.48, "RPBE-D3": -0.35, "HSE06-D3": -0.37, "ωB97M-V": -0.38}, {"member": "GaN(0001), with OH on three in four of the top Ga atoms and H₂O on the rest", "note": "1.0 per nm²; Cl bonded to the surface's O at 2.04 Å, hydrogen-bonded; counted from a metastable form of the clean slab; the search also met a lower product of a reaction, at -2.57 eV in r²SCAN+rVV10; its class is unchecked against measurements", "r²SCAN+rVV10": -0.97, "rev-vdW-DF2": -0.94, "RPBE-D3": -0.7, "HSE06-D3": -0.71, "ωB97M-V": -0.57}, {"member": "hydroxylated wurtzite ZnO(0001), with 5.6 bridging OH per nm²", "note": "0.9 per nm²; Cl bonded to the surface's O at 1.79 Å, hydrogen-bonded, with 1 Cl–F bond much stretched, with 3 Zn–O bonds of the slab opened; the search also met a lower product of a reaction, at -3.99 eV in r²SCAN+rVV10; its class is unchecked against measurements; its own record has a doubt", "r²SCAN+rVV10": -2.05, "rev-vdW-DF2": -1.95, "RPBE-D3": -1.87, "HSE06-D3": -1.8, "ωB97M-V": -1.6}], "agreement": {"margin": 0.05, "all methods": {"on_each_member's_sign": {"agree": 3, "disagree": 0}, "on_each_pair's_order": {"agree": 3, "disagree": 0}}, "rev-vdW-DF2 against r²SCAN+rVV10": {"on_each_member's_sign": {"agree": 3, "disagree": 0}, "on_each_pair's_order": {"agree": 3, "disagree": 0}, "mean_difference": 0.06, "mean_absolute_difference_as_percent_of_the_mean_size": 5.1, "mean_absolute_difference_in_changes_between_members_as_percent_of_their_mean_size": 4.6}, "RPBE-D3 against r²SCAN+rVV10": {"on_each_member's_sign": {"agree": 3, "disagree": 0}, "on_each_pair's_order": {"agree": 3, "disagree": 0}, "mean_difference": 0.21, "mean_absolute_difference_as_percent_of_the_mean_size": 17.7, "mean_absolute_difference_in_changes_between_members_as_percent_of_their_mean_size": 5.9}, "HSE06-D3 against r²SCAN+rVV10": {"on_each_member's_sign": {"agree": 3, "disagree": 0}, "on_each_pair's_order": {"agree": 3, "disagree": 0}, "mean_difference": 0.223, "mean_absolute_difference_as_percent_of_the_mean_size": 18.9, "mean_absolute_difference_in_changes_between_members_as_percent_of_their_mean_size": 6.6}, "ωB97M-V against r²SCAN+rVV10": {"on_each_member's_sign": {"agree": 3, "disagree": 0}, "on_each_pair's_order": {"agree": 3, "disagree": 0}, "mean_difference": 0.333, "mean_absolute_difference_as_percent_of_the_mean_size": 28.2, "mean_absolute_difference_in_changes_between_members_as_percent_of_their_mean_size": 19.7}}}]}